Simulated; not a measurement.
{"property": "segregation of a dopant, solute or vacancy to a planar fault", "host": "Si", "host_structure": "diamond-cubic", "fault": "intrinsic stacking fault on (1 1 1)", "guest": "Al on a site of Si, at a charge of −1", "series": ["Guests on sites of Si at the intrinsic stacking fault on (1 1 1) in diamond-cubic Si"], "definition": "A segregation energy is that of the cell with the guest at a site, less that with it at the reference, 12.2 Å from the fault's middle. A negative one means that the fault binds the guest. The cell has a uniform background of opposite charge, and no free carriers. The record is for this charge alone, which needn't be the stable one.", "method": "r²SCAN in VASP 6.6.1, with plane waves and PAW, in a fixed periodic cell of 192 sites, in which the faults lie 25 Å apart and the guest 13.3 Å from its images. The learned potential PET-MAD, which knows no charge, relaxed 24 starts, with the guest or its neighbours pushed off each site. r²SCAN relaxed every atom, from each ideal site, shaken and without symmetry. It took the PAW files Si and Al, and our own optimiser moved the atoms. Any Bader charges are critic2's, on VASP's grid, and any moments are within the PAW spheres. The plane waves had a cutoff of 350 eV, with Gaussian smearing of 0.01 eV, and energies are taken to zero width. The k-mesh was 2×2×1, shifted off Γ. Each final structure was run with and without spin, unless it had closed shells and a gap of over 0.4 eV, and the lower state kept. HSE06 and PBEsol repeated the main sites as single points on r²SCAN's structures, at 350 and 350 eV. The structures were scaled by 0.999 for PBEsol, which brings the pure host to that functional's own volume. HSE06 began from r²SCAN's spin, at the one k-point (¼, ¼, ¼) and with a coarser grid for the orbitals, and its energies add r²SCAN's change from those to its own mesh and grid. There is no spin–orbit coupling, and no vibration or temperature. Neighbours are listed out to 2.87 Å, or to 1.22 times the nearest one's distance if that is more. The clean fault's and the perfect crystal's values are from smaller cells, with their own meshes and cutoffs. VASP's warning BRMIX is harmless where it comes from starting a charged cell with neutral atoms' densities.", "known_errors": "No segregation energy has been checked against a measurement. Wider or longer cells moved ten guests' energies by 0.003 eV (3%) on average, and at most by 0.019. A search with about three times the starts, and harder shakes, changed one of 32 cases drawn at random by over 0.01 eV: an interstitial H, by 0.08. None of those guests had a lone pair. Any checks and tests that are quoted were made in another program, our DFT code, on like cells. On 33 cases in semiconductors, the two programs' segregation energies differed on average by 0.005 eV (2%) in r²SCAN and 0.004 (2%) in HSE06, and at most by 0.04 of 1.5 eV.", "segregation_energy_on_the_site_nearest_the_fault's_middle_eV": {"r2SCAN": -0.053, "HSE06": -0.053, "PBEsol": -0.05}, "agreement": "The methods agree on the sign. They span 0.003, or 6% of their mean size.", "sites": [{"height_ang": -0.4, "segregation_energy_eV": {"r2SCAN": -0.053, "HSE06": -0.053, "PBEsol": -0.05}, "r2SCAN": {"without_the_guest": {"stacking": "hexagonal", "neighbours_ang": "3 Si at 2.358, 1 Si at 2.372"}, "neighbours_ang": "3 Si at 2.419, 1 Si at 2.431", "move_off_the_site_ang": 0.0, "bader_charge_e": 1.9, "gap_on_a_mesh_that_misses_the_band_edges_eV": 0.82}}, {"height_ang": -2.77, "segregation_energy_eV": {"r2SCAN": -0.036, "HSE06": -0.037, "PBEsol": -0.036}, "r2SCAN": {"without_the_guest": {"stacking": "hexagonal", "neighbours_ang": "3 Si at 2.357, 1 Si at 2.372"}, "neighbours_ang": "3 Si at 2.414, 1 Si at 2.430", "move_off_the_site_ang": 0.0, "bader_charge_e": 1.9, "gap_on_a_mesh_that_misses_the_band_edges_eV": 0.85}}, {"height_ang": -3.56, "segregation_energy_eV": {"r2SCAN": -0.019}, "r2SCAN": {"without_the_guest": {"stacking": "cubic", "neighbours_ang": "4 Si at 2.356"}, "neighbours_ang": "4 Si at 2.416", "move_off_the_site_ang": 0.0, "bader_charge_e": 1.9, "gap_on_a_mesh_that_misses_the_band_edges_eV": 0.84}}, {"height_ang": -5.91, "segregation_energy_eV": {"r2SCAN": -0.002}, "r2SCAN": {"without_the_guest": {"stacking": "cubic", "neighbours_ang": "4 Si at 2.355"}, "neighbours_ang": "4 Si at 2.411", "move_off_the_site_ang": 0.01, "bader_charge_e": 1.9, "gap_on_a_mesh_that_misses_the_band_edges_eV": 0.9}}, {"height_ang": -9.84, "segregation_energy_eV": {"r2SCAN": -0.002}, "r2SCAN": {"without_the_guest": {"stacking": "cubic", "neighbours_ang": "4 Si at 2.355"}, "neighbours_ang": "4 Si at 2.413", "move_off_the_site_ang": 0.0, "bader_charge_e": 1.9, "gap_on_a_mesh_that_misses_the_band_edges_eV": 0.93}}, {"height_ang": -12.19, "role": "the reference", "stands_at_eV": 0.0, "r2SCAN": {"without_the_guest": {"stacking": "cubic", "neighbours_ang": "4 Si at 2.355"}, "neighbours_ang": "4 Si at 2.412", "move_off_the_site_ang": 0.0, "bader_charge_e": 1.9, "gap_on_a_mesh_that_misses_the_band_edges_eV": 0.94}}], "clean_fault_r2SCAN": {"energy_mJ_per_m2": 55.2, "expansion_along_the_normal_ang": 0.042, "volume_for_each_site_ang3": 20.16}, "perfect_crystal_r2SCAN": {"space_group": "Fd-3m (227)", "unstrained_cell_to_which_the_indices_refer": {"a_ang": 5.44, "b_ang": 5.44, "c_ang": 5.44, "alpha": 90.0, "beta": 90.0, "gamma": 90.0}, "bulk_modulus_at_fixed_shape_and_sites_GPa": 98, "unstrained_gap_on_its_own_denser_mesh_eV": 0.78}, "structures_r2SCAN": {"about": "The atoms are those nearest the guest, in Å from it, with z along the fault's normal.", "cell_ang": [[11.54, -6.663, 0.0], [0.0, 13.325, 0.0], [0.0, 0.0, 25.168]], "at_a_height_of_-0.4_ang": ["Al 0.000 0.000 0.000", "Si 1.973 1.138 0.815", "Si 0.000 -2.278 0.815", "Si -1.973 1.139 0.815", "Si 0.000 0.000 -2.431", "Si -1.946 3.337 0.017", "Si 1.947 3.337 0.019", "Si -1.916 -3.355 0.017", "Si 1.917 -3.355 0.018", "Si -3.864 0.017 0.017", "Si 3.865 0.017 0.017", "Si 1.920 1.108 -3.179", "Si 0.000 -2.218 -3.179", "Si -1.921 1.108 -3.179", "Si -1.936 1.118 3.172", "Si 1.939 1.119 3.171", "Si 0.001 -2.238 3.172", "Si 0.002 0.000 3.937"], "at_the_reference": ["Al 0.000 0.000 0.000", "Si 1.969 1.137 -0.802", "Si -0.001 -2.274 -0.801", "Si -1.970 1.137 -0.803", "Si 0.000 -0.001 2.415", "Si 3.861 0.015 -0.009", "Si -0.001 -2.245 -3.142", "Si 1.944 1.124 -3.142", "Si 1.944 3.337 -0.009", "Si -1.918 -3.352 -0.010", "Si 1.917 -3.352 -0.010", "Si -3.862 0.016 -0.009", "Si -1.946 3.336 -0.010", "Si -0.001 2.216 3.164", "Si -1.945 1.124 -3.143", "Si -1.920 -1.108 3.165", "Si 1.919 -1.108 3.165"]}, "run_times": ["r²SCAN relaxation of the perfect crystal, in VASP (2 atoms): 40 s on 16 vCPUs (AMD EPYC).", "r²SCAN relaxation of a fault, with single points of it and of the perfect crystal, in VASP (16 atoms): 158 s on 32 vCPUs (AMD EPYC).", "a search of a guest's sites and forms on the learned potential PET-MAD (192 atoms): 83 s on 16 vCPUs (Intel Xeon).", "r²SCAN runs of the wide cell without a guest, in VASP, 2 runs (192 atoms): 396 to 1,831 s each on 32 vCPUs (AMD EPYC).", "r²SCAN relaxation and single point of a guest at one site, in VASP, 6 runs (192 atoms): 1,139 to 1,434 s each on 32 vCPUs (AMD EPYC).", "HSE06 single points on r²SCAN's structures, in VASP, 3 runs (192 atoms): 782 to 1,159 s each on 32 vCPUs (AMD EPYC).", "PBEsol search for the perfect crystal's volume, in VASP (2 atoms): 10 s on 16 vCPUs (Intel Xeon).", "PBEsol single points on r²SCAN's structures, in VASP, 3 runs (192 atoms): 170 to 223 s each on 32 vCPUs (AMD EPYC)."]}